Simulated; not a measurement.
{"material": "Fm-3m PbSe(110) on Pnma MoO₃(100)", "family": "junctions of semiconductors and insulators", "design": {"substrate": "MoO3", "film": "PbSe", "fit": 1}, "method": "One abrupt interface between two stoichiometric slabs in vacuum, at 0 K, with the film strained to the substrate. Indices are on the axes of each space group's standard setting. Each crystal was relaxed beforehand in r²SCAN+rVV10 in VASP. The learned potential PET-MAD ranked its faces and endings, and with D3 chose the arrangement, and but for magnetic metals and some other magnets set the film's thinning and inner displacements and each slab's far face, which DFT holds as they are. r²SCAN+rVV10 in our DFT code (PAW, 480 eV, dipole correction) relaxed up to 6 Å on each side of the interface, and the same atoms of each slab alone, for up to three pairs of endings. The values are those of the pair with the highest work of separation less the cost of its two cuts, which is the potential's less what the bare slabs gain in DFT. Band edges are those of the unstrained bulk crystals in HSE06, plus any spin–orbit shift, lined up by the atoms' potentials in each slab's middle, and followed to the interface along any field there. The spin–orbit shifts of PbSe are HSE06's own, on that build. They're how far the whole zone's edges move, against the mean potential, when the coupling is turned on. The spin–orbit shifts of MoO₃ are from r²SCAN in VASP.", "check_against_measurements": {"summary": "The valence offsets were compared with published measurements on 103 pairs, whatever face was measured, and the conduction offsets on 40, many of them derived from measured gaps. They were 0.91 and 0.93 eV off (root mean square). Half of the valence offsets were within 0.38 eV, but 19 missed by over 1 eV, and the worst by 3.9 eV. Sorted afterwards, those with a face that is said to be made neutral by a partly filled plane, or with a warning of a field, did no better than predicting no change, and those with a gap of over 6 eV were about 1.2 eV off. The work and the dipole are unchecked. About a fifth of the library was added after this comparison: most of its magnets, ordered alloys and semimetals, every crystal of over 24 atoms, and those with Pr, Nd or a noble gas.", "properties": {"valence offset": {"bar": "missed, with a mean error in a change of 0.92 eV, against a bar of 0.35 and 1.76 for predicting no change", "least_change_taken_as_resolved": "0.95 eV"}, "conduction offset": {"bar": "missed, with a mean error in a change of 0.70 eV, against a bar of 0.35 and 1.42 for predicting no change", "least_change_taken_as_resolved": "0.95 eV"}}}, "known_limit": "Our DFT code often warns that a k-mesh, which is shifted off Γ, lacks the crystal's symmetry. For 107 bulk crystals with that warning, the HSE06 gaps were within 0.1 eV of VASP's. Its effect on the slabs is untested.", "warnings": ["Nothing tests how far the two crystals would react in time, or whether this interface could be grown. Other faces, endings or oxygen contents can give very different values."], "caution": "Some of these results are doubtful; see the notes after them.", "substrate": {"formula": "MoO3", "space_group": "Pnma", "lattice_lengths_A": [13.616, 3.687, 3.901], "face": "(100)", "cells_in_the_ending": 1, "outer_planes_before_relaxing": "O, MoO at 1.8 Å, O at 2.2 Å", "on_the_relaxed_bare_face": "each element's outermost atom lies at a depth of 0.0 Å for O and 1.7 Å for Mo", "hse06_gap_eV": 3.2, "r2scan_rvv10_gap_without_spin_orbit_coupling_eV": 2.25, "spin_orbit_coupling_included": true, "bare_ionisation_energy_eV": 9.53, "bare_electron_affinity_eV": 6.32}, "film": {"formula": "PbSe", "space_group": "Fm-3m", "lattice_lengths_A": [6.145, 6.145, 6.145], "face": "(110)", "cells_in_the_ending": 1, "outer_planes_before_relaxing": "PbSe, PbSe at 2.2 Å", "on_the_relaxed_bare_face": "each element's outermost atom lies at a depth of 0.0 Å for Se and 0.0 Å for Pb", "note": "The lattice lengths are the unstrained crystal's, and the bare levels the strained film's.", "hse06_gap_eV": 0.15, "r2scan_rvv10_gap_without_spin_orbit_coupling_eV": 0.57, "spin_orbit_coupling_included": true, "bare_ionisation_energy_eV": 4.69, "bare_electron_affinity_eV": 4.54}, "fit": "3 cells of PbSe(110) on 6 of MoO₃(100), with [1-1-2] along [001], in 86.3 Å² and 210 atoms; the film is strained by +3.9% and +3.7% in the plane and −3.2% along its normal", "values": {"valence_offset_eV": 3.1, "conduction_offset_eV": 0.05, "work_of_separation_J_per_m2": 0.29, "shortest_distance_across_A": 2.7, "interface_dipole_eV": -1.74, "alignment": "between types I and II, as the two conduction edges are nearly level"}, "standard_errors": {"valence_offset_eV": 0.2, "conduction_offset_eV": 0.2, "interface_dipole_eV": 0.2}, "definitions": {"valence_offset_eV": "The film's valence edge less the substrate's.", "conduction_offset_eV": "The film's conduction edge less the substrate's.", "work_of_separation_J_per_m2": "The energy to part the interface into two relaxed slabs, with the film still strained.", "shortest_distance_across_A": "The shortest distance between an atom of the substrate and one of the film.", "interface_dipole_eV": "How far joining raises the film's levels against the substrate's, from where a common vacuum level puts them.", "standard_errors": "Rough allowances for tied endings, a field in a slab, charge in r²SCAN's bands or a semimetal's gap on the k-mesh. They aren't statistical, and leave out the method's own error."}, "search": ["the learned potential PET-MAD, with D3's dispersion, relaxed 32 placings, and has a work of separation of 0.49 J/m² for this one", "MoO₃ ends, before relaxing and in one cell of its face, in O, MoO at 1.8 Å, O at 2.2 Å", "PbSe ends, before relaxing and in one cell of its face, in PbSe, PbSe at 2.2 Å"], "other_endings": [], "bonding": "shortest distance across 2.70 Å (Pb–O, the film's atom first); contacts within 1.17 times their covalent radii and 0.7 Å of both atoms' shortest: none", "structure": {"cell_A": [[0.0, 7.803, 0.0], [-11.061, 0.0, 0.0], [0.0, 0.0, 57.6]], "symbols": "O Mo O O O O Mo O O Mo O O O O Mo O O Mo O O O O Mo O O Mo O O O O Mo O O Mo O O O O Mo O O Mo O O O O Mo O O Mo O O O O Mo O O Mo O O O O Mo O O Mo O O O O Mo O O Mo O O O O Mo O O Mo O O O O Mo O O Mo O O O O Mo O O Mo O O O O Mo O O Mo O O O O Mo O O Mo O O O O Mo O O Mo O O O O Mo O O Mo O O O O Mo O O Mo O O O O Mo O Pb Se Pb Se Pb Se Pb Se Pb Se Pb Se Pb Se Pb Se Pb Se Pb Se Pb Se Pb Se Pb Se Pb Se Pb Se Pb Se Pb Se Pb Se Pb Se Pb Se Pb Se Pb Se Pb Se Pb Se Pb Se Pb Se Pb Se Pb Se Pb Se Pb Se Pb Se Pb Se Pb Se", "substrate_atoms": 144, "positions_from_the_learned_potential_A": [[-6.45, 0.11, 7.11], [-6.45, 0.28, 8.77], [-6.46, 2.02, 8.99], [-4.61, 7.79, 9.31], [-6.46, 3.9, 11.15], [-4.61, 1.88, 11.45], [-4.61, 3.61, 11.67], [-4.61, 3.77, 13.34], [-6.45, 1.82, 13.93], [-6.45, 1.65, 15.6], [-6.45, 3.82, 15.82], [-4.61, 1.95, 16.13], [-6.45, 1.95, 17.95], [-4.61, 0.08, 18.26], [-4.61, 2.25, 18.48], [-4.61, 2.08, 20.15], [-6.45, 0.13, 20.74], [-6.45, 0.28, 22.4], [-6.46, 2.01, 22.65], [-4.61, 0.0, 22.96], [-6.45, 3.87, 24.76], [-4.61, 1.87, 25.24], [-4.62, 3.61, 25.31], [-4.68, 3.91, 26.99], [-6.45, 4.01, 7.11], [-6.45, 4.18, 8.77], [-6.46, 5.92, 8.99], [-4.61, 3.89, 9.31], [-6.46, 0.0, 11.15], [-4.61, 5.78, 11.45], [-4.61, 7.51, 11.67], [-4.61, 7.67, 13.34], [-6.45, 5.72, 13.93], [-6.45, 5.55, 15.6], [-6.45, 7.72, 15.82], [-4.61, 5.85, 16.13], [-6.45, 5.85, 17.95], [-4.61, 3.98, 18.26], [-4.61, 6.15, 18.48], [-4.61, 5.99, 20.15], [-6.45, 4.04, 20.74], [-6.46, 4.17, 22.41], [-6.45, 5.9, 22.66], [-4.59, 3.87, 23.01], [-6.47, 0.0, 24.9], [-4.62, 5.78, 25.08], [-4.62, 7.48, 25.4], [-4.66, 7.54, 27.08], [-2.77, 0.11, 7.11], [-2.77, 0.28, 8.77], [-2.77, 2.02, 8.99], [-0.93, 7.79, 9.31], [-2.77, 3.9, 11.15], [-0.93, 1.88, 11.45], [-0.92, 3.61, 11.67], [-0.92, 3.77, 13.34], [-2.77, 1.82, 13.93], [-2.77, 1.65, 15.6], [-2.77, 3.82, 15.82], [-0.92, 1.95, 16.13], [-2.77, 1.95, 17.95], [-0.92, 0.08, 18.26], [-0.92, 2.25, 18.48], [-0.92, 2.08, 20.15], [-2.77, 0.13, 20.74], [-2.77, 0.27, 22.4], [-2.75, 2.0, 22.67], [-0.93, 7.76, 22.97], [-2.76, 3.88, 24.91], [-0.9, 1.87, 25.1], [-0.93, 3.58, 25.43], [-0.99, 3.59, 27.12], [-2.77, 4.01, 7.11], [-2.77, 4.18, 8.77], [-2.77, 5.92, 8.99], [-0.93, 3.89, 9.31], [-2.77, 0.0, 11.15], [-0.93, 5.78, 11.45], [-0.92, 7.51, 11.67], [-0.92, 7.67, 13.34], [-2.77, 5.72, 13.93], [-2.77, 5.55, 15.6], [-2.77, 7.72, 15.82], [-0.92, 5.85, 16.13], [-2.77, 5.85, 17.95], [-0.92, 3.98, 18.26], [-0.92, 6.15, 18.48], [-0.92, 5.99, 20.15], [-2.77, 4.04, 20.74], [-2.76, 4.18, 22.4], [-2.78, 5.91, 22.66], [-0.92, 3.91, 22.98], [-2.76, 7.79, 24.92], [-0.94, 5.76, 25.35], [-0.93, 7.5, 25.42], [-0.84, 0.02, 27.08], [-10.14, 0.11, 7.11], [-10.14, 0.28, 8.77], [-10.14, 2.02, 8.99], [-8.3, 7.79, 9.31], [-10.14, 3.9, 11.15], [-8.3, 1.88, 11.45], [-8.3, 3.61, 11.67], [-8.3, 3.77, 13.34], [-10.14, 1.82, 13.93], [-10.14, 1.65, 15.6], [-10.14, 3.82, 15.82], [-8.3, 1.95, 16.13], [-10.14, 1.95, 17.95], [-8.3, 0.08, 18.26], [-8.3, 2.25, 18.48], [-8.3, 2.08, 20.15], [-10.14, 0.13, 20.74], [-10.15, 0.28, 22.4], [-10.15, 2.01, 22.67], [-8.3, 7.79, 22.94], [-10.15, 3.91, 24.94], [-8.33, 1.86, 25.16], [-8.28, 3.6, 25.33], [-8.12, 3.81, 26.99], [-10.14, 4.01, 7.11], [-10.14, 4.18, 8.77], [-10.14, 5.92, 8.99], [-8.3, 3.89, 9.31], [-10.14, 0.0, 11.15], [-8.3, 5.78, 11.45], [-8.3, 7.51, 11.67], [-8.3, 7.67, 13.34], [-10.14, 5.72, 13.93], [-10.14, 5.55, 15.6], [-10.14, 7.72, 15.82], [-8.3, 5.85, 16.13], [-10.14, 5.85, 17.95], [-8.3, 3.98, 18.26], [-8.3, 6.15, 18.48], [-8.3, 5.99, 20.15], [-10.14, 4.04, 20.74], [-10.14, 4.17, 22.4], [-10.14, 5.9, 22.66], [-8.31, 3.89, 23.0], [-10.14, 7.76, 24.88], [-8.27, 5.79, 25.2], [-8.31, 7.52, 25.41], [-8.36, 7.71, 27.11], [-0.31, 1.74, 50.47], [-9.77, 4.0, 50.49], [-0.45, 5.45, 48.63], [-2.33, 2.79, 48.64], [-0.51, 1.46, 46.27], [-9.53, 4.34, 46.27], [-0.4, 5.51, 44.24], [-2.25, 2.91, 44.24], [-0.4, 1.61, 42.14], [-9.62, 4.21, 42.14], [-0.4, 5.51, 40.04], [-2.25, 2.91, 40.04], [-0.4, 1.61, 37.93], [-9.62, 4.21, 37.93], [-0.4, 5.51, 35.83], [-2.25, 2.91, 35.83], [-0.55, 1.45, 33.66], [-9.56, 4.32, 33.87], [-0.52, 5.41, 31.44], [-2.33, 2.68, 31.47], [-0.37, 1.77, 29.42], [-9.78, 4.03, 29.66], [-4.0, 4.34, 50.47], [-2.4, 6.6, 50.49], [-4.14, 0.24, 48.63], [-6.01, 5.39, 48.64], [-4.19, 4.07, 46.27], [-2.15, 6.94, 46.27], [-4.09, 0.31, 44.24], [-5.93, 5.51, 44.24], [-4.09, 4.21, 42.14], [-2.25, 6.81, 42.14], [-4.09, 0.31, 40.04], [-5.93, 5.51, 40.04], [-4.09, 4.21, 37.93], [-2.25, 6.81, 37.93], [-4.09, 0.31, 35.83], [-5.93, 5.51, 35.83], [-4.24, 4.05, 33.69], [-2.19, 6.92, 33.86], [-4.19, 0.17, 31.39], [-6.06, 5.3, 31.56], [-4.07, 4.25, 29.57], [-2.44, 6.53, 29.59], [-7.69, 6.94, 50.47], [-6.08, 1.4, 50.49], [-7.83, 2.84, 48.63], [-9.7, 0.19, 48.64], [-7.88, 6.67, 46.27], [-5.84, 1.74, 46.27], [-7.78, 2.91, 44.24], [-9.62, 0.31, 44.24], [-7.78, 6.81, 42.14], [-5.93, 1.61, 42.14], [-7.78, 2.91, 40.04], [-9.62, 0.31, 40.04], [-7.78, 6.81, 37.93], [-5.93, 1.61, 37.93], [-7.78, 2.91, 35.83], [-9.62, 0.31, 35.83], [-7.92, 6.64, 33.68], [-5.86, 1.7, 33.86], [-7.88, 2.77, 31.44], [-9.78, 0.13, 31.38], [-7.73, 6.87, 29.51], [-6.13, 1.39, 29.6]], "relaxed_positions_A": [[-6.45, 0.11, 7.11], [-6.45, 0.28, 8.77], [-6.46, 2.02, 8.99], [-4.61, 7.79, 9.31], [-6.46, 3.9, 11.15], [-4.61, 1.88, 11.45], [-4.61, 3.61, 11.67], [-4.61, 3.77, 13.34], [-6.45, 1.82, 13.93], [-6.45, 1.65, 15.6], [-6.45, 3.82, 15.82], [-4.61, 1.95, 16.13], [-6.45, 1.95, 17.95], [-4.61, 0.08, 18.26], [-4.61, 2.25, 18.48], [-4.61, 2.08, 20.15], [-6.45, 0.13, 20.74], [-6.45, 0.3, 22.4], [-6.46, 2.03, 22.62], [-4.61, 0.03, 22.94], [-6.44, 3.87, 24.71], [-4.6, 1.88, 25.16], [-4.61, 3.63, 25.25], [-4.64, 3.9, 26.92], [-6.45, 4.01, 7.11], [-6.45, 4.18, 8.77], [-6.46, 5.92, 8.99], [-4.61, 3.89, 9.31], [-6.46, 0.0, 11.15], [-4.61, 5.78, 11.45], [-4.61, 7.51, 11.67], [-4.61, 7.67, 13.34], [-6.45, 5.72, 13.93], [-6.45, 5.55, 15.6], [-6.45, 7.72, 15.82], [-4.61, 5.85, 16.13], [-6.45, 5.85, 17.95], [-4.61, 3.98, 18.26], [-4.61, 6.15, 18.48], [-4.61, 5.99, 20.15], [-6.45, 4.04, 20.74], [-6.45, 4.2, 22.41], [-6.45, 5.93, 22.62], [-4.6, 3.9, 22.94], [-6.46, 0.0, 24.77], [-4.62, 5.78, 25.02], [-4.61, 7.52, 25.31], [-4.63, 7.58, 26.98], [-2.77, 0.11, 7.11], [-2.77, 0.28, 8.77], [-2.77, 2.02, 8.99], [-0.93, 7.79, 9.31], [-2.77, 3.9, 11.15], [-0.93, 1.88, 11.45], [-0.92, 3.61, 11.67], [-0.92, 3.77, 13.34], [-2.77, 1.82, 13.93], [-2.77, 1.65, 15.6], [-2.77, 3.82, 15.82], [-0.92, 1.95, 16.13], [-2.77, 1.95, 17.95], [-0.92, 0.08, 18.26], [-0.92, 2.25, 18.48], [-0.92, 2.08, 20.15], [-2.77, 0.13, 20.74], [-2.77, 0.3, 22.4], [-2.75, 2.03, 22.62], [-0.92, 7.8, 22.95], [-2.77, 3.89, 24.74], [-0.91, 1.89, 25.03], [-0.93, 3.62, 25.32], [-1.04, 3.65, 27.01], [-2.77, 4.01, 7.11], [-2.77, 4.18, 8.77], [-2.77, 5.92, 8.99], [-0.93, 3.89, 9.31], [-2.77, 0.0, 11.15], [-0.93, 5.78, 11.45], [-0.92, 7.51, 11.67], [-0.92, 7.67, 13.34], [-2.77, 5.72, 13.93], [-2.77, 5.55, 15.6], [-2.77, 7.72, 15.82], [-0.92, 5.85, 16.13], [-2.77, 5.85, 17.95], [-0.92, 3.98, 18.26], [-0.92, 6.15, 18.48], [-0.92, 5.99, 20.15], [-2.77, 4.04, 20.74], [-2.76, 4.2, 22.4], [-2.77, 5.93, 22.63], [-0.91, 3.93, 22.95], [-2.76, 7.79, 24.78], [-0.93, 5.77, 25.2], [-0.91, 7.54, 25.28], [-0.81, 0.01, 26.94], [-10.14, 0.11, 7.11], [-10.14, 0.28, 8.77], [-10.14, 2.02, 8.99], [-8.3, 7.79, 9.31], [-10.14, 3.9, 11.15], [-8.3, 1.88, 11.45], [-8.3, 3.61, 11.67], [-8.3, 3.77, 13.34], [-10.14, 1.82, 13.93], [-10.14, 1.65, 15.6], [-10.14, 3.82, 15.82], [-8.3, 1.95, 16.13], [-10.14, 1.95, 17.95], [-8.3, 0.08, 18.26], [-8.3, 2.25, 18.48], [-8.3, 2.08, 20.15], [-10.14, 0.13, 20.74], [-10.14, 0.3, 22.41], [-10.14, 2.03, 22.63], [-8.29, 7.82, 22.95], [-10.14, 3.9, 24.84], [-8.31, 1.88, 25.09], [-8.28, 3.64, 25.29], [-8.11, 3.8, 26.95], [-10.14, 4.01, 7.11], [-10.14, 4.18, 8.77], [-10.14, 5.92, 8.99], [-8.3, 3.89, 9.31], [-10.14, 0.0, 11.15], [-8.3, 5.78, 11.45], [-8.3, 7.51, 11.67], [-8.3, 7.67, 13.34], [-10.14, 5.72, 13.93], [-10.14, 5.55, 15.6], [-10.14, 7.72, 15.82], [-8.3, 5.85, 16.13], [-10.14, 5.85, 17.95], [-8.3, 3.98, 18.26], [-8.3, 6.15, 18.48], [-8.3, 5.99, 20.15], [-10.14, 4.04, 20.74], [-10.14, 4.2, 22.4], [-10.13, 5.93, 22.62], [-8.3, 3.92, 22.95], [-10.14, 7.77, 24.72], [-8.27, 5.8, 25.11], [-8.3, 7.55, 25.28], [-8.38, 7.73, 26.96], [-0.37, 1.69, 50.33], [-9.82, 3.95, 50.35], [-0.51, 5.4, 48.49], [-2.38, 2.74, 48.49], [-0.56, 1.42, 46.13], [-9.58, 4.29, 46.13], [-0.46, 5.46, 44.1], [-2.3, 2.86, 44.1], [-0.46, 1.56, 42.0], [-9.67, 4.16, 42.0], [-0.46, 5.46, 39.89], [-2.3, 2.86, 39.89], [-0.46, 1.56, 37.79], [-9.67, 4.16, 37.79], [-0.46, 5.46, 35.69], [-2.3, 2.86, 35.69], [-0.57, 1.45, 33.63], [-9.62, 4.25, 33.71], [-0.52, 5.45, 31.35], [-2.33, 2.71, 31.4], [-0.38, 1.76, 29.41], [-9.81, 4.04, 29.56], [-4.05, 4.29, 50.33], [-2.45, 6.55, 50.35], [-4.19, 0.2, 48.49], [-6.07, 5.34, 48.49], [-4.25, 4.02, 46.13], [-2.21, 6.9, 46.13], [-4.14, 0.26, 44.1], [-5.99, 5.46, 44.1], [-4.14, 4.16, 42.0], [-2.3, 6.76, 42.0], [-4.14, 0.26, 39.89], [-5.99, 5.46, 39.89], [-4.14, 4.16, 37.79], [-2.3, 6.76, 37.79], [-4.14, 0.26, 35.69], [-5.99, 5.46, 35.69], [-4.26, 4.04, 33.64], [-2.26, 6.85, 33.7], [-4.19, 0.2, 31.31], [-6.06, 5.36, 31.43], [-4.07, 4.25, 29.55], [-2.45, 6.55, 29.49], [-7.74, 6.89, 50.33], [-6.14, 1.35, 50.35], [-7.88, 2.8, 48.49], [-9.76, 0.14, 48.49], [-7.94, 6.62, 46.13], [-5.89, 1.69, 46.13], [-7.83, 2.86, 44.1], [-9.67, 0.26, 44.1], [-7.83, 6.76, 42.0], [-5.99, 1.56, 42.0], [-7.83, 2.86, 39.89], [-9.67, 0.26, 39.89], [-7.83, 6.76, 37.79], [-5.99, 1.56, 37.79], [-7.83, 2.86, 35.69], [-9.67, 0.26, 35.69], [-7.93, 6.64, 33.63], [-5.93, 1.63, 33.7], [-7.87, 2.82, 31.35], [-9.76, 0.17, 31.3], [-7.74, 6.9, 29.45], [-6.14, 1.42, 29.49]], "largest_force_eV_per_A": 0.062}, "notes_on_the_results": {"warnings": ["The slab of PbSe carries a field, by which its levels are put 0.13 eV higher at the interface than in its middle. The values are less sure for that.", "Spin–orbit coupling may close or invert PbSe's gap, so its edges may be out by a few tenths of an eV.", "In r²SCAN's narrower gaps the two crystals' bands overlap, so charge that passes between them may make the offsets too small.", "The comparison with measurements had no search of the whole zone, and took every spin–orbit shift from r²SCAN, so it doesn't test how the edges of PbSe are found here."]}, "run_times": ["structure search with the learned potential PET-MAD and D3 (210 atoms): 401 s on 16 vCPUs (Intel Xeon).", "r²SCAN+rVV10 potentials and edges of a bulk crystal in our DFT code, 2 runs (2 to 16 atoms): 4 to 6 s each on 16 vCPUs (AMD EPYC).", "HSE06 band edges of a bulk crystal in our DFT code, 2 runs (2 to 16 atoms): 6 to 13 s each on 16 vCPUs (AMD EPYC, Intel Xeon).", "r²SCAN+rVV10 relaxation of a slab in our DFT code, 3 runs (66 to 210 atoms): 54 to 798 s each on 16 vCPUs (AMD EPYC).", "r²SCAN+rVV10 single point of a slab in our DFT code, 3 runs (66 to 210 atoms): 75 to 492 s each on 16 vCPUs (AMD EPYC, Intel Xeon).", "HSE06 band edges of MoO₃, at listed points and over the zone, in our DFT code (16 atoms): 18 s on 16 vCPUs (Intel Xeon).", "HSE06 band edges of PbSe, at listed points and over the zone, in our DFT code (2 atoms): 9 s on 16 vCPUs (Intel Xeon).", "HSE06 band edges of PbSe over the zone, without and with spin–orbit coupling, each started from r²SCAN, in our DFT code (2 atoms): 41 s on 16 vCPUs (Intel Xeon)."]}